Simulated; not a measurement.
{"material": "amorphous Si₄₅La₃₂Y₁₂Al₁₁ oxide", "family": "silicate, aluminate and oxynitride glasses", "design": {"Al": 11, "Mg": 0, "Sr": 0, "La": 32, "Y": 12, "Sc": 0, "Ta": 0, "Ti": 0, "nitrogen": 0}, "nominal_atomic_percent": {"Si": 16.51, "La": 11.74, "Y": 4.4, "Al": 4.04, "O": 63.3}, "method": "One small cell of this glass, which a learned potential quenched from the melt. r²SCAN in the DFT code relaxed the atoms without spin, in a cell whose volume the potential had set, and HSE06 was run on the result. A gap lies between a cell's highest filled and lowest empty levels at Γ, so tail and defect states count. The formation energy is from the elements' crystals and O₂ and N₂ molecules, with no correction. The quench is many orders of magnitude faster than any real melt's, and the glass has no hydrogen or pores, so a deposited film may be denser or lighter. This composition may crystallise or unmix when it is really melted.", "check_against_measurements": "None of these values has been checked against measurements.", "atoms_in_the_cell": {"Al": 3, "La": 10, "O": 50, "Si": 13, "Y": 3}, "shows_crystalline_order": false, "formation_energy_ev_per_atom": -3.37, "r2scan_gap_ev": 4.626, "hse06_gap_ev": 5.763, "relaxation": {"converged": true, "steps": 7, "energy_change_ev": -0.12, "largest_force_left_ev_per_angstrom": 0.046}, "structure_from_the_learned_potential": {"cubic_cell_side_angstrom": 10.45, "positions_angstrom": {"Al": [[3.731, 4.305, 5.662], [3.269, 1.34, 4.637], [4.345, 1.401, 1.628]], "La": [[0.342, 9.708, 1.078], [4.688, 2.208, 8.131], [7.511, 7.014, 6.789], [3.861, 7.881, 5.368], [6.93, 8.188, 2.906], [0.831, 2.772, 6.723], [8.473, 0.468, 7.782], [4.826, 9.071, 9.473], [7.798, 1.958, 3.379], [6.969, 5.383, 0.114]], "O": [[8.339, 2.016, 0.738], [8.594, 7.046, 9.468], [3.522, 7.9, 0.712], [1.822, 8.912, 6.692], [2.276, 2.727, 8.562], [9.212, 7.727, 2.228], [6.101, 8.7, 5.688], [4.508, 7.242, 7.689], [3.659, 2.569, 5.856], [9.343, 4.473, 9.623], [1.78, 3.862, 0.507], [4.676, 5.635, 9.841], [4.55, 8.322, 3.185], [9.835, 7.848, 6.843], [8.882, 5.042, 1.68], [0.574, 6.472, 0.794], [4.818, 5.378, 4.805], [7.447, 4.954, 7.822], [2.124, 9.324, 2.487], [6.038, 1.845, 1.599], [9.005, 2.672, 7.757], [6.346, 3.265, 9.808], [6.386, 0.756, 9.549], [6.352, 0.841, 6.576], [4.242, 10.397, 5.18], [0.954, 1.496, 0.193], [6.022, 5.784, 2.343], [9.427, 1.362, 5.359], [2.691, 6.068, 3.011], [10.124, 4.994, 7.277], [6.717, 0.039, 3.993], [7.179, 6.44, 4.539], [4.418, 10.131, 1.292], [3.206, 10.405, 8.349], [3.688, 2.026, 0.112], [7.082, 8.813, 8.382], [4.084, 4.647, 7.374], [8.909, 9.678, 10.05], [3.594, 1.861, 3.062], [10.426, 9.395, 4.761], [1.157, 8.845, 9.248], [2.367, 6.079, 8.908], [6.8, 3.794, 4.078], [0.143, 5.59, 3.359], [0.538, 0.509, 7.685], [2.041, 4.648, 5.169], [6.727, 8.168, 0.452], [10.06, 0.832, 2.89], [1.382, 7.15, 5.054], [1.522, 1.142, 4.875]], "Si": [[6.208, 5.268, 3.885], [8.887, 4.254, 8.075], [6.816, 1.932, 0.151], [3.912, 5.893, 8.418], [1.675, 9.867, 8.085], [7.89, 8.473, 9.786], [1.562, 5.798, 4.096], [0.058, 0.56, 4.435], [9.908, 6.279, 2.002], [5.879, 10.296, 5.387], [0.54, 8.326, 5.835], [3.588, 8.9, 2.002], [2.175, 2.477, 10.166]], "Y": [[10.055, 3.327, 0.802], [0.271, 6.659, 8.867], [2.822, 5.83, 0.839]]}}, "structure_relaxed_by_dft": {"cubic_cell_side_angstrom": 10.45, "positions_angstrom": {"Al": [[3.739, 4.324, 5.662], [3.273, 1.358, 4.612], [4.35, 1.41, 1.626]], "La": [[0.391, 9.697, 1.068], [4.689, 2.224, 8.142], [7.518, 6.963, 6.789], [3.808, 7.916, 5.299], [6.962, 8.184, 2.922], [0.82, 2.756, 6.707], [8.471, 0.435, 7.857], [4.807, 9.06, 9.484], [7.791, 1.985, 3.383], [6.986, 5.364, 0.126]], "O": [[8.351, 2.015, 0.701], [8.593, 7.009, 9.463], [3.5, 7.907, 0.711], [1.811, 8.941, 6.66], [2.274, 2.73, 8.562], [9.251, 7.701, 2.249], [6.075, 8.682, 5.668], [4.445, 7.247, 7.654], [3.643, 2.586, 5.847], [9.349, 4.438, 9.642], [1.813, 3.837, 0.528], [4.684, 5.671, 9.824], [4.598, 8.329, 3.154], [9.816, 7.885, 6.876], [8.886, 5.022, 1.68], [0.593, 6.441, 0.804], [4.819, 5.423, 4.821], [7.445, 4.938, 7.862], [2.148, 9.311, 2.556], [6.05, 1.828, 1.599], [9.005, 2.656, 7.764], [6.336, 3.237, 9.798], [6.39, 0.733, 9.558], [6.334, 0.8, 6.616], [4.243, 10.41, 5.157], [0.995, 1.468, 0.174], [6.012, 5.787, 2.344], [9.459, 1.484, 5.283], [2.702, 6.167, 3.056], [10.086, 4.995, 7.286], [6.727, 0.062, 4.018], [7.208, 6.426, 4.516], [4.381, 10.142, 1.28], [3.2, 10.412, 8.329], [3.717, 2.029, 0.089], [7.079, 8.772, 8.385], [4.101, 4.64, 7.378], [8.906, 9.64, 10.04], [3.607, 1.918, 3.05], [10.348, 9.46, 4.81], [1.173, 8.843, 9.239], [2.357, 6.04, 8.904], [6.755, 3.791, 4.076], [0.17, 5.527, 3.344], [0.52, 0.506, 7.698], [2.052, 4.707, 5.185], [6.74, 8.124, 0.458], [10.07, 0.811, 2.852], [1.288, 7.186, 5.036], [1.53, 1.148, 4.849]], "Si": [[6.195, 5.28, 3.884], [8.885, 4.235, 8.094], [6.815, 1.917, 0.155], [3.901, 5.897, 8.41], [1.675, 9.873, 8.077], [7.886, 8.429, 9.785], [1.556, 5.838, 4.105], [0.059, 0.602, 4.405], [9.918, 6.248, 2.006], [5.874, 10.286, 5.398], [0.497, 8.369, 5.842], [3.593, 8.898, 2.006], [2.198, 2.468, 10.164]], "Y": [[10.094, 3.301, 0.814], [0.283, 6.655, 8.891], [2.844, 5.824, 0.864]]}}, "run_times": ["a learned potential's quench at 7 K/ps in LAMMPS, 4 melts to a run, 4 runs (398 to 403 atoms): 2,871 to 3,897 s each on 4 vCPUs (AMD EPYC).", "a learned potential's quench of 6 small cells in LAMMPS (79 atoms): 183 s on 4 vCPUs (AMD EPYC).", "r²SCAN relaxation, 6 runs (79 atoms): 51 to 98 s each on 16 vCPUs (Intel Xeon).", "r²SCAN single point, 6 runs (79 atoms): 8 to 21 s each on 16 vCPUs (Intel Xeon).", "HSE06 single point, 6 runs (79 atoms): 19 to 41 s each on 16 vCPUs (Intel Xeon)."]}